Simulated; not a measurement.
{"formula": "LaNiRhSi2", "space_group": "P4/nmm", "property": "Bader charges", "method": {"name": "r²SCAN, with Bader's analysis of the density", "program": "our DFT code", "known_error": "In our tests on over 100 crystals, our DFT code's and VASP's mean charges of an element differed by 0.01 e in the median, and by about 0.3 e at most, in perchlorates, where our DFT code's match a calculation with all the electrons."}, "notes": ["Sites are numbered by element in the order of the structure's list, and are given only where an element's atoms differ by 0.05 e or more.", "A Bader charge is not an oxidation state: in a salt it's usually smaller, and in an alloy it also counts how the atoms share the space.", "Our own script averages the atoms' charges, and gives any maximum of the density on a bond between two like atoms of a non-metal or metalloid to those atoms.", "Electrons between the atoms, as in an electride, count as an atom's unless the density has a maximum there."], "structure": {"origin_choice": 2, "cell": {"a": 4.111, "c": 9.875}, "sites": [["La", "2c", 0.25, 0.25, 0.2624], ["Ni", "2c", 0.25, 0.25, 0.6193], ["Rh", "2a", 0.75, 0.25, 0], ["Si", "2b", 0.75, 0.25, 0.5], ["Si", "2c", 0.25, 0.25, 0.8708]], "relaxed_in": "r²SCAN", "starting_structure": "a guess, made by putting other elements into another crystal's structure, and relaxing or resizing it with learned potentials"}, "values": {"mean_charges_e": {"La": 1.54, "Ni": -0.76, "Rh": -0.93, "Si": 0.07}, "charges_of_unlike_sites_e": {"Si1": -0.07, "Si2": 0.22}, "mean_basin_volumes_Å3": {"La": 19.7, "Ni": 15.1, "Rh": 18.9, "Si": 14.9}}, "ground_state": {"method": "r²SCAN", "program": "our DFT code", "energy_above_hull_meV_per_atom": 0, "magnetic_order": "none"}, "run_times": {"this_property": ["Our DFT code, r²SCAN single point with Bader charges (10 atoms, 576 k-points): 34 s on 4 vCPUs (AMD EPYC)."]}}